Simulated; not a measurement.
{"material": "Fm-3m BaSe(100) on Pnnm CaCl₂(010)", "family": "junctions of semiconductors and insulators", "design": {"substrate": "CaCl2", "film": "BaSe", "fit": 1}, "method": "One abrupt interface between two stoichiometric slabs in vacuum, at 0 K, with the film strained to the substrate. Indices are on the axes of each space group's standard setting. Each crystal was relaxed beforehand in r²SCAN+rVV10 in VASP. The learned potential PET-MAD ranked its faces and endings, and with D3 chose the arrangement, and but for magnetic metals and some other magnets set the film's thinning and inner displacements and each slab's far face, which DFT holds as they are. r²SCAN+rVV10 in our DFT code (PAW, 480 eV, dipole correction) relaxed up to 6 Å on each side of the interface, and the same atoms of each slab alone, for up to three pairs of endings. The values are those of the pair with the highest work of separation less the cost of its two cuts, which is the potential's less what the bare slabs gain in DFT. Band edges are those of the unstrained bulk crystals in HSE06, plus any spin–orbit shift from r²SCAN in VASP, lined up by the atoms' potentials in each slab's middle, and followed to the interface along any field there.", "check_against_measurements": {"summary": "The valence offsets were compared with published measurements on 103 pairs, whatever face was measured, and the conduction offsets on 40, many of them derived from measured gaps. They were 0.91 and 0.93 eV off (root mean square). Half of the valence offsets were within 0.38 eV, but 19 missed by over 1 eV, and the worst by 3.9 eV. Sorted afterwards, those with a face that is said to be made neutral by a partly filled plane, or with a warning of a field, did no better than predicting no change, and those with a gap of over 6 eV were about 1.2 eV off. The work and the dipole are unchecked. About a fifth of the library was added after this comparison: most of its magnets, ordered alloys and semimetals, every crystal of over 24 atoms, and those with Pr, Nd or a noble gas.", "properties": {"valence offset": {"bar": "missed, with a mean error in a change of 0.92 eV, against a bar of 0.35 and 1.76 for predicting no change", "least_change_taken_as_resolved": "0.95 eV"}, "conduction offset": {"bar": "missed, with a mean error in a change of 0.70 eV, against a bar of 0.35 and 1.42 for predicting no change", "least_change_taken_as_resolved": "0.95 eV"}}}, "known_limit": "Our DFT code often warns that a k-mesh, which is shifted off Γ, lacks the crystal's symmetry. For 107 bulk crystals with that warning, the HSE06 gaps were within 0.1 eV of VASP's. Its effect on the slabs is untested.", "warnings": ["Nothing tests how far the two crystals would react in time, or whether this interface could be grown. Other faces, endings or oxygen contents can give very different values."], "substrate": {"formula": "CaCl2", "space_group": "Pnnm", "lattice_lengths_A": [6.204, 6.471, 4.142], "face": "(010)", "cells_in_the_ending": 1, "outer_planes_before_relaxing": "Cl, Ca at 1.1 Å, Cl at 2.2 Å", "on_the_relaxed_bare_face": "each element's outermost atom lies at a depth of 0.0 Å for Cl and 1.3 Å for Ca", "hse06_gap_eV": 7.04, "r2scan_rvv10_gap_without_spin_orbit_coupling_eV": 6.0, "spin_orbit_coupling_included": false, "bare_ionisation_energy_eV": 8.97, "bare_electron_affinity_eV": 1.93}, "film": {"formula": "BaSe", "space_group": "Fm-3m", "lattice_lengths_A": [6.609, 6.609, 6.609], "face": "(100)", "cells_in_the_ending": 1, "outer_planes_before_relaxing": "BaSe, BaSe at 3.3 Å", "on_the_relaxed_bare_face": "each element's outermost atom lies at a depth of 0.0 Å for Se and 0.0 Å for Ba", "note": "The lattice lengths are the unstrained crystal's, and the bare levels the strained film's.", "hse06_gap_eV": 2.67, "r2scan_rvv10_gap_without_spin_orbit_coupling_eV": 2.31, "spin_orbit_coupling_included": true, "bare_ionisation_energy_eV": 4.71, "bare_electron_affinity_eV": 2.04}, "fit": "6 cells of BaSe(100) on 5 of CaCl₂(010), with [01-3] along [10-2], in 128.5 Å² and 162 atoms; the film is strained by −0.9% and −1.1% in the plane and +0.6% along its normal", "values": {"valence_offset_eV": 2.87, "conduction_offset_eV": -1.5, "work_of_separation_J_per_m2": 0.27, "shortest_distance_across_A": 2.99, "interface_dipole_eV": -1.39, "alignment": "straddling (type I), with the lower conduction edge in BaSe and the higher valence edge in BaSe"}, "standard_errors": {}, "definitions": {"valence_offset_eV": "The film's valence edge less the substrate's.", "conduction_offset_eV": "The film's conduction edge less the substrate's.", "work_of_separation_J_per_m2": "The energy to part the interface into two relaxed slabs, with the film still strained.", "shortest_distance_across_A": "The shortest distance between an atom of the substrate and one of the film.", "interface_dipole_eV": "How far joining raises the film's levels against the substrate's, from where a common vacuum level puts them."}, "search": ["the learned potential PET-MAD, with D3's dispersion, relaxed 32 placings, and has a work of separation of 0.29 J/m² for this one", "CaCl₂ ends, before relaxing and in one cell of its face, in Cl, Ca at 1.1 Å, Cl at 2.2 Å", "BaSe ends, before relaxing and in one cell of its face, in BaSe, BaSe at 3.3 Å"], "other_endings": [], "bonding": "shortest distance across 2.99 Å (Ba–Cl, the film's atom first); contacts within 1.17 times their covalent radii and 0.7 Å of both atoms' shortest: Ba–Cl 5.4 per nm² at 2.99–3.56 Å, Se–Ca 2.3 per nm² at 3.14–3.24 Å, Ba–Ca 0.8 per nm² at 4.08 Å", "structure": {"cell_A": [[-8.285, 6.204, 0.0], [-4.142, -12.407, 0.0], [0.0, 0.0, 50.4]], "symbols": "Cl Ca Cl Cl Ca Cl Cl Ca Cl Cl Ca Cl Cl Ca Cl Cl Ca Cl Cl Ca Cl Cl Ca Cl Cl Ca Cl Cl Ca Cl Cl Ca Cl Cl Ca Cl Cl Ca Cl Cl Ca Cl Cl Ca Cl Cl Ca Cl Cl Ca Cl Cl Ca Cl Cl Ca Cl Cl Ca Cl Cl Ca Cl Cl Ca Cl Cl Ca Cl Cl Ca Cl Cl Ca Cl Cl Ca Cl Cl Ca Cl Cl Ca Cl Cl Ca Cl Cl Ca Cl Ba Se Ba Se Ba Se Ba Se Ba Se Ba Se Ba Se Ba Se Ba Se Ba Se Ba Se Ba Se Ba Se Ba Se Ba Se Ba Se Ba Se Ba Se Ba Se Ba Se Ba Se Ba Se Ba Se Ba Se Ba Se Ba Se Ba Se Ba Se Ba Se Ba Se Ba Se Ba Se Ba Se Ba Se Ba Se Ba Se", "substrate_atoms": 90, "positions_from_the_learned_potential_A": [[-8.28, -2.01, 6.52], [-6.21, -3.06, 7.81], [-8.28, -4.66, 8.76], [-6.21, -1.5, 10.01], [-8.28, -6.2, 11.0], [-6.21, -4.78, 12.07], [-8.28, -1.68, 13.15], [-6.21, -3.1, 14.23], [-8.28, -4.52, 15.31], [-6.21, -1.42, 16.38], [-8.28, -6.2, 17.46], [-6.21, -4.78, 18.54], [-8.28, -1.68, 19.62], [-6.22, -3.27, 20.66], [-8.34, -4.7, 21.68], [-6.2, -1.76, 22.84], [-8.17, -6.45, 23.92], [-6.26, -4.6, 24.49], [-8.28, 4.19, 6.52], [-6.21, 3.15, 7.81], [-8.28, 1.54, 8.76], [-10.35, -7.7, 10.01], [-8.28, 0.0, 11.0], [-6.21, 1.42, 12.07], [-8.28, 4.52, 13.15], [-6.21, 3.1, 14.23], [-8.28, 1.68, 15.31], [-10.36, -7.63, 16.38], [-8.28, -0.0, 17.46], [-6.21, 1.42, 18.54], [-8.28, 4.52, 19.62], [-6.2, 3.18, 20.67], [-8.28, 1.59, 21.3], [-6.3, 4.56, 23.04], [-8.25, -0.11, 23.2], [-6.33, 1.14, 24.64], [-4.14, -2.01, 6.52], [-2.07, -3.06, 7.81], [-4.14, -4.66, 8.76], [-2.07, -1.5, 10.01], [-4.14, -6.2, 11.0], [-2.07, -4.78, 12.07], [-4.14, -1.68, 13.15], [-2.07, -3.1, 14.23], [-4.14, -4.52, 15.31], [-2.07, -1.42, 16.38], [-4.14, -6.2, 17.46], [-2.07, -4.78, 18.54], [-4.14, -1.68, 19.62], [-2.08, -3.04, 20.64], [-4.02, -4.59, 21.73], [-2.06, -1.65, 23.17], [-3.93, -5.88, 24.15], [-9.77, 1.47, 24.67], [-8.28, -8.22, 6.52], [-6.21, -9.26, 7.81], [-4.14, 1.54, 8.76], [-6.21, -7.7, 10.01], [-4.14, 0.0, 11.0], [-2.07, 1.42, 12.07], [-8.28, -7.88, 13.15], [-6.21, -9.31, 14.23], [-4.14, 1.68, 15.31], [-6.21, -7.63, 16.38], [-4.14, -0.0, 17.46], [-2.07, 1.42, 18.54], [-8.28, -7.88, 19.62], [-6.2, -9.32, 20.73], [-4.21, 1.49, 21.43], [-5.9, -7.61, 22.92], [-4.24, -0.1, 23.58], [-2.54, 1.74, 24.42], [-4.14, -8.22, 6.52], [-10.35, -3.06, 7.81], [-4.14, -10.86, 8.76], [-10.35, -1.5, 10.01], [-12.43, -6.2, 11.0], [-10.36, -4.78, 12.07], [-4.14, -7.88, 13.15], [-10.36, -3.1, 14.23], [-4.14, -10.73, 15.31], [-10.36, -1.42, 16.38], [0.0, 0.0, 17.46], [-10.36, -4.78, 18.54], [-4.14, -7.88, 19.62], [-10.38, -3.16, 20.72], [-4.17, -10.88, 21.71], [-10.46, -1.64, 23.1], [-4.39, -12.21, 24.09], [-10.34, -4.98, 24.78], [-7.33, -7.57, 43.86], [-4.22, -8.61, 43.88], [-4.23, -8.6, 40.61], [-7.33, -7.57, 40.61], [-7.34, -7.57, 37.29], [-4.23, -8.6, 37.29], [-4.23, -8.6, 33.96], [-7.34, -7.57, 33.96], [-7.33, -7.56, 30.59], [-4.28, -8.65, 30.61], [-4.23, -8.78, 27.31], [-7.37, -7.49, 26.98], [-5.26, -1.37, 43.86], [-2.15, -2.4, 43.88], [-2.15, -2.4, 40.61], [-5.26, -1.37, 40.61], [-5.26, -1.37, 37.29], [-2.16, -2.4, 37.29], [-2.16, -2.4, 33.96], [-5.26, -1.37, 33.96], [-5.24, -1.34, 30.56], [-2.18, -2.45, 30.61], [-2.13, -2.58, 27.24], [-5.14, -1.33, 27.23], [-7.33, 2.77, 43.86], [-4.22, 1.73, 43.88], [-4.23, 1.74, 40.61], [-7.33, 2.77, 40.61], [-7.34, 2.77, 37.29], [-4.23, 1.73, 37.29], [-4.23, 1.73, 33.96], [-7.34, 2.77, 33.96], [-7.32, 2.78, 30.69], [-4.18, 1.76, 30.59], [-4.27, 1.8, 27.17], [-7.31, 2.92, 27.58], [-1.12, 0.7, 43.86], [-10.44, -6.54, 43.88], [-10.44, -6.54, 40.61], [-1.12, 0.7, 40.61], [-1.12, 0.7, 37.29], [-10.44, -6.54, 37.29], [-10.44, -6.54, 33.96], [-1.12, 0.7, 33.96], [-1.13, 0.63, 30.58], [-10.41, -6.5, 30.75], [-10.37, -6.46, 27.54], [-1.03, 0.47, 27.25], [-9.4, -3.44, 43.86], [-6.3, -4.47, 43.88], [-6.3, -4.47, 40.61], [-9.4, -3.43, 40.61], [-9.41, -3.43, 37.29], [-6.3, -4.47, 37.29], [-6.3, -4.47, 33.96], [-9.41, -3.43, 33.96], [-9.4, -3.37, 30.72], [-6.29, -4.47, 30.72], [-6.39, -4.35, 27.46], [-9.38, -3.2, 27.63], [-3.19, -5.51, 43.86], [-8.37, -0.34, 43.88], [-8.37, -0.33, 40.61], [-3.19, -5.5, 40.61], [-3.19, -5.5, 37.29], [-8.37, -0.33, 37.29], [-8.37, -0.33, 33.96], [-3.19, -5.5, 33.96], [-3.2, -5.55, 30.57], [-8.35, -0.28, 30.65], [-8.31, -0.18, 27.29], [-3.42, -5.7, 27.28]], "relaxed_positions_A": [[-8.28, -2.01, 6.52], [-6.21, -3.06, 7.81], [-8.28, -4.66, 8.76], [-6.21, -1.5, 10.01], [-8.28, -6.2, 11.0], [-6.21, -4.78, 12.07], [-8.28, -1.68, 13.15], [-6.21, -3.1, 14.23], [-8.28, -4.52, 15.31], [-6.21, -1.42, 16.38], [-8.28, -6.2, 17.46], [-6.21, -4.78, 18.54], [-8.28, -1.68, 19.62], [-6.22, -3.27, 20.67], [-8.34, -4.69, 21.68], [-6.22, -1.7, 22.8], [-8.15, -6.45, 23.97], [-6.25, -4.56, 24.48], [-8.28, 4.19, 6.52], [-6.21, 3.15, 7.81], [-8.28, 1.54, 8.76], [-10.35, -7.7, 10.01], [-8.28, 0.0, 11.0], [-6.21, 1.42, 12.07], [-8.28, 4.52, 13.15], [-6.21, 3.1, 14.23], [-8.28, 1.68, 15.31], [-10.36, -7.63, 16.38], [-8.28, 0.0, 17.46], [-6.21, 1.42, 18.54], [-8.28, 4.52, 19.62], [-6.19, 3.18, 20.7], [-8.28, 1.6, 21.31], [-6.27, 4.56, 23.06], [-8.26, -0.08, 23.24], [-6.35, 1.16, 24.67], [-4.14, -2.01, 6.52], [-2.07, -3.06, 7.81], [-4.14, -4.66, 8.76], [-2.07, -1.5, 10.01], [-4.14, -6.2, 11.0], [-2.07, -4.78, 12.07], [-4.14, -1.68, 13.15], [-2.07, -3.1, 14.23], [-4.14, -4.52, 15.31], [-2.07, -1.42, 16.38], [-4.14, -6.2, 17.46], [-2.07, -4.78, 18.54], [-4.14, -1.68, 19.62], [-2.08, -3.03, 20.66], [-4.02, -4.58, 21.73], [-2.06, -1.59, 23.13], [-3.93, -5.85, 24.17], [-9.79, 1.56, 24.64], [-8.28, -8.22, 6.52], [-6.21, -9.26, 7.81], [-4.14, 1.54, 8.76], [-6.21, -7.7, 10.01], [-4.14, 0.0, 11.0], [-2.07, 1.42, 12.07], [-8.28, -7.88, 13.15], [-6.21, -9.31, 14.23], [-4.14, 1.68, 15.31], [-6.21, -7.63, 16.38], [-4.14, 0.0, 17.46], [-2.07, 1.42, 18.54], [-8.28, -7.88, 19.62], [-6.21, -9.31, 20.76], [-4.21, 1.5, 21.46], [-5.89, -7.6, 22.92], [-4.26, -0.1, 23.64], [-2.55, 1.78, 24.43], [-4.14, -8.22, 6.52], [-10.35, -3.06, 7.81], [-4.14, -10.86, 8.76], [-10.35, -1.5, 10.01], [-12.43, -6.2, 11.0], [-10.36, -4.78, 12.07], [-4.14, -7.88, 13.15], [-10.36, -3.1, 14.23], [-4.14, -10.73, 15.31], [-10.36, -1.42, 16.38], [0.0, 0.0, 17.46], [-10.36, -4.78, 18.54], [-4.14, -7.88, 19.62], [-10.38, -3.15, 20.74], [-4.17, -10.86, 21.73], [-10.47, -1.6, 23.1], [-4.41, -12.16, 24.12], [-10.34, -4.96, 24.78], [-7.32, -7.57, 43.85], [-4.21, -8.6, 43.87], [-4.22, -8.6, 40.61], [-7.32, -7.56, 40.6], [-7.33, -7.56, 37.28], [-4.22, -8.6, 37.28], [-4.22, -8.6, 33.96], [-7.33, -7.56, 33.96], [-7.32, -7.55, 30.6], [-4.28, -8.65, 30.58], [-4.22, -8.77, 27.3], [-7.37, -7.46, 26.94], [-5.25, -1.36, 43.85], [-2.14, -2.39, 43.87], [-2.14, -2.39, 40.61], [-5.25, -1.36, 40.6], [-5.25, -1.36, 37.28], [-2.15, -2.39, 37.28], [-2.15, -2.39, 33.96], [-5.25, -1.36, 33.96], [-5.24, -1.33, 30.57], [-2.18, -2.45, 30.59], [-2.12, -2.57, 27.24], [-5.13, -1.32, 27.21], [-7.32, 2.77, 43.85], [-4.21, 1.74, 43.87], [-4.22, 1.74, 40.61], [-7.32, 2.78, 40.6], [-7.33, 2.78, 37.28], [-4.22, 1.74, 37.28], [-4.22, 1.74, 33.96], [-7.33, 2.78, 33.96], [-7.31, 2.8, 30.7], [-4.18, 1.77, 30.57], [-4.26, 1.82, 27.18], [-7.3, 2.93, 27.59], [-1.11, 0.71, 43.85], [-10.43, -6.53, 43.87], [-10.43, -6.53, 40.61], [-1.11, 0.71, 40.6], [-1.11, 0.71, 37.28], [-10.43, -6.53, 37.28], [-10.43, -6.53, 33.96], [-1.11, 0.71, 33.96], [-1.13, 0.64, 30.59], [-10.4, -6.48, 30.74], [-10.36, -6.45, 27.54], [-1.02, 0.48, 27.23], [-9.39, -3.43, 43.85], [-6.28, -4.46, 43.87], [-6.29, -4.46, 40.61], [-9.39, -3.43, 40.6], [-9.4, -3.43, 37.28], [-6.29, -4.46, 37.28], [-6.29, -4.46, 33.96], [-9.4, -3.43, 33.96], [-9.4, -3.36, 30.72], [-6.28, -4.46, 30.7], [-6.38, -4.33, 27.46], [-9.37, -3.19, 27.61], [-3.18, -5.5, 43.85], [-8.36, -0.33, 43.87], [-8.36, -0.32, 40.61], [-3.18, -5.49, 40.6], [-3.18, -5.49, 37.28], [-8.36, -0.32, 37.28], [-8.36, -0.32, 33.96], [-3.18, -5.49, 33.96], [-3.2, -5.54, 30.6], [-8.35, -0.27, 30.63], [-8.31, -0.17, 27.32], [-3.42, -5.69, 27.26]], "largest_force_eV_per_A": 0.057}, "run_times": ["structure search with the learned potential PET-MAD and D3 (162 atoms): 208 s on 16 vCPUs (AMD EPYC).", "r²SCAN+rVV10 potentials and edges of a bulk crystal in our DFT code, 2 runs (2 to 6 atoms): 4 to 7 s each on 16 vCPUs (AMD EPYC, Intel Xeon).", "HSE06 band edges of a bulk crystal in our DFT code, 2 runs (2 to 6 atoms): 6 to 8 s each on 16 vCPUs (AMD EPYC).", "r²SCAN+rVV10 relaxation of a slab in our DFT code, 3 runs (72 to 162 atoms): 44 to 613 s each on 16 vCPUs (AMD EPYC).", "r²SCAN+rVV10 single point of a slab in our DFT code, 3 runs (72 to 162 atoms): 28 to 182 s each on 16 vCPUs (AMD EPYC)."]}